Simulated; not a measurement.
{"property": "cleavage with guests", "host": "NiAl", "host_structure": "B2", "plane": "(1 1 0)", "guest": "Si on Al sites", "coverage": "2.16 per nm², which is 1 in 4 of the plane's own cells", "series": ["The cleavage of B2 NiAl on (1 1 0), with guests on Al sites, 1 in 4 cells", "The cleavage of B2 NiAl on (1 1 0), with Si on Al sites"], "definition": "The guests lie in an ordered sheet at the cut. The work of separation is the energy to part the crystal at a cut, per unit area, and so is the sum of the two new faces' energies. The rigid one moves the two sides apart with no atom relaxed, and the traction is its slope with the opening. The relaxed work's change for each guest is the guest's energy on the new face less that in the crystal, which is the segregation energy in Rice and Wang's theory of embrittlement. A negative one weakens the crystal. The number of guests is fixed, as in a fast fracture, and every cell is neutral. The relaxed work takes them from their lowest form in the crystal to their lowest on a face, and the rigid one parts the crystal as it has relaxed around them. The rigid values are those of one cut. The cut one layer further along, or one that leaves the guests on the other half, can be weaker. Other defects of the same atoms in the crystal, such as an interstitial guest beside a vacancy, weren't searched, and may be lower. The z axis is the plane's normal, so a slab's upper face is (1 1 0).", "method": "r²SCAN in VASP 6.6.1 (a patched build), on 56 sites that are 14.2 Å thick, in a cell of 7.01 × 7.01 Å at 71°, with about 12.5 Å of vacuum once they're apart. The learned potential PET-MAD ranked the plane's cuts, of which r²SCAN's lowest was taken, and searched the clean faces for a reconstruction in this cell. It then relaxed the guest from the faces' outermost Al sites, and from each sort of Al site in the crystal, in 22 relaxations. r²SCAN relaxed the lowest forms, and every value and structure here is DFT's. In the crystal the plane's lattice and the cell's lean were held, and its height relaxed on the coarser mesh, so the traction at no opening isn't quite zero. The guest was given no moment of its own in its relaxations. In the guest's relaxations, the host's own atoms were given moments only on a face whose clean form has some. Proposed forms in which a layer peels off were left out, since in a metastable crystal they begin another phase. So were clean faces on which the search's heat or hard shakes had put an atom on another element's site, or sunk one metal below another, which takes diffusion. The slab's middle, with 8 of its atoms, was held as in the crystal. The rest was relaxed on 15 k-points, and the energy is on 36 k-points, with Methfessel–Paxton smearing of 0.2 eV and, where its faces differ, a dipole correction. A relaxation had that only if the slab has a gap and its two vacuum levels differ by over 1 eV. The closed cell has the same points in the plane, and its cut was opened by lengthening its third vector, with fewer points along that as it opens, which can move the curve's tail by up to 3% of the work. All values are from plane waves to 600 eV and the PAW datasets Ni_sv_GW, Al and Si. Stresses were corrected for the basis's Pulay stress. Moments, parallel on each face, were tried on any d elements among the atoms that lose bonds. A magnetic state is given if it's over 4 meV lower, so where moments are just setting in, a traction can be too high by a few per cent of the peak. PBEsol, RPBE and r²SCAN+rVV10 repeated the key energies, and the traction at r²SCAN's peak, as single points on its structures, strained to their own lattices, but for r²SCAN+rVV10, which is on r²SCAN's. The other functionals had the starting moments of r²SCAN's magnetic states, and tried no others. Bader's charges are from critic2. Neighbours are listed out to 3.02 Å, or to 1.22 times the nearest one's distance if that is more, and gaps are those on the k-mesh. There is no spin–orbit coupling, zero-point motion or temperature.", "known_errors": "Values of this sort haven't been checked against measurements. In a few tests, a finer k-mesh, a thicker slab or single points in a second code, our DFT code, moved a guest's change in the relaxed work by about 0.01 eV, or under 1% of its cell's work. A harder search of 9 random cases moved none by over 0.01 eV. Those forms are included, but a face, or a guest on a site, may have a lower one too. The changes in the rigid work and the traction depend far more on the guest's form, and on how it lies to the cut: with N in AlN, two equally low forms give the first as 0.0 and −1.0 eV. ", "change_in_the_relaxed_work_eV_per_guest": {"r2SCAN": -0.28, "PBEsol": -0.21, "RPBE": -0.28, "r2SCAN+rVV10": -0.25}, "agreement_on_that_change": "The methods agree on the sign. They span 0.07 eV, or 27% of their mean size.", "change_in_the_relaxed_work_percent": {"r2SCAN": -2.7, "PBEsol": -2.0, "RPBE": -3.3, "r2SCAN+rVV10": -2.1}, "change_in_the_rigid_work_eV_per_guest": {"r2SCAN": -0.24, "PBEsol": -0.17, "RPBE": -0.24, "r2SCAN+rVV10": -0.22}, "change_in_the_peak_traction_percent": {"r2SCAN": -0.9, "PBEsol": -0.8, "RPBE": -0.7, "r2SCAN+rVV10": -0.5}, "agreement_on_the_traction's_change": "Every method is within 1.5 percentage points of zero.", "relaxed_work_of_separation_J_per_m2": {"with_guests": {"r2SCAN": 3.46, "PBEsol": 3.55, "RPBE": 2.78, "r2SCAN+rVV10": 3.95}, "clean": {"r2SCAN": 3.55, "PBEsol": 3.62, "RPBE": 2.88, "r2SCAN+rVV10": 4.03}}, "peak_traction_GPa": {"with_guests": {"r2SCAN": 27.7, "PBEsol": 26.8, "RPBE": 22.7, "r2SCAN+rVV10": 28.9}, "clean": {"r2SCAN": 28.0, "PBEsol": 27.0, "RPBE": 22.9, "r2SCAN+rVV10": 29.0}}, "cut": {"bonds_broken_in_the_cell": "16 Ni–Al of 2.48 Å, 8 Ni–Ni of 2.86 Å, 8 Al–Al of 2.86 Å", "outermost_atoms": "4 Ni + 4 Al on both faces", "gap_between_its_atomic_planes_ang": 2.02}, "perfect_crystal_r2SCAN": {"space_group": "Pm-3m (221)", "conventional_cell_to_which_the_indices_refer": {"a_ang": 2.86}, "atoms": [{"element": "Ni", "neighbours_ang": "8 Al at 2.477, 6 Ni at 2.860", "bader_charge_e": -1.86}, {"element": "Al", "neighbours_ang": "8 Ni at 2.477, 6 Al at 2.860", "bader_charge_e": 1.86}]}, "guest_in_the_crystal_r2SCAN": {"distance_from_the_cut's_middle_ang": 1.01, "neighbours_ang": "8 Ni at 2.399, 4 Al at 2.880, 2 Al at 2.905", "bader_charge_e": 0.22, "expansion_along_the_normal_ang": -0.02, "starts_on_the_coarser_mesh": [{"start": "one of the search's", "ended": "as the one given"}], "structure": {"cell_ang": [[5.721, -4.045, 0.0], [5.721, 4.045, 0.0], [0.0, -2.023, 14.134]], "atoms_ang": ["Ni 0.001 2.024 1.013", "Al -1.430 0.017 1.025", "Ni 0.004 4.042 3.029", "Al -1.430 2.022 3.035", "Ni 0.001 6.066 5.038", "Al -1.430 4.044 5.049", "Ni 0.002 8.093 7.064", "Al -1.430 6.069 7.065", "Ni 0.004 10.113 9.088", "Al -1.430 8.091 9.079", "Ni -0.038 12.135 11.176", "Al -1.430 10.096 11.090", "Ni -0.042 14.098 13.123", "Ni 2.898 2.023 0.938", "Al 1.430 0.001 0.999", "Ni 2.856 4.045 3.026", "Al 1.440 2.021 3.013", "Ni 2.858 6.065 5.050", "Al 1.429 4.044 5.047", "Ni 2.860 8.093 7.077", "Al 1.429 6.070 7.068", "Ni 2.857 10.116 9.086", "Al 1.440 8.092 9.102", "Ni 2.860 12.134 11.102", "Al 1.430 10.113 11.115", "Ni 2.902 14.219 13.125", "Al 1.475 12.136 13.124", "Ni 5.683 2.023 0.938", "Al 4.291 -0.016 1.025", "Ni 5.725 4.045 3.026", "Al 4.291 2.021 3.013", "Ni 5.723 6.065 5.050", "Al 4.291 4.043 5.045", "Ni 5.721 8.093 7.077", "Al 4.291 6.070 7.070", "Ni 5.725 10.116 9.086", "Al 4.291 8.092 9.101", "Ni 5.722 12.134 11.102", "Al 4.291 10.129 11.089", "Ni 5.679 14.219 13.125", "Al 4.291 12.136 13.124", "Ni 8.581 2.024 1.013", "Al 7.151 0.001 0.999", "Ni 8.577 4.042 3.029", "Al 7.141 2.021 3.013", "Ni 8.581 6.066 5.038", "Al 7.153 4.044 5.047", "Ni 8.579 8.093 7.064", "Al 7.153 6.070 7.068", "Ni 8.577 10.113 9.088", "Al 7.141 8.092 9.102", "Ni 8.619 12.135 11.176", "Al 7.151 10.113 11.115", "Ni 8.623 14.098 13.123", "Al 7.106 12.136 13.124", "Si -1.430 12.136 13.124"]}}, "guest_on_a_face_r2SCAN": {"face": "upper", "height_over_the_host's_outermost_atom_ang": -0.12, "neighbours_ang": "4 Ni at 2.393, 2 Ni at 2.437, 2 Al at 2.840, 2 Al at 2.908", "bader_charge_e": 0.04, "work_function_eV": {"upper_face": 4.9, "lower_face": 4.87}, "starts_on_the_coarser_mesh": [{"start": "one of the search's", "ended": "as the one given"}], "structure": {"cell_ang": [[5.721, -4.045, 0.0], [5.721, 4.045, 0.0], [0.0, 0.0, 24.6]], "atoms_ang": ["Ni 0.000 2.023 6.352", "Al -1.430 0.000 6.177", "Ni 0.000 4.045 8.296", "Al -1.430 2.022 8.258", "Ni 0.000 6.068 10.275", "Al -1.430 4.045 10.300", "Ni 0.000 8.091 12.318", "Al -1.430 6.068 12.318", "Ni 0.006 10.118 14.355", "Al -1.430 8.091 14.330", "Ni -0.004 12.136 16.369", "Al -1.430 10.111 16.354", "Ni -0.053 14.093 18.303", "Ni 2.860 2.022 6.352", "Al 1.430 0.000 6.175", "Ni 2.860 4.045 8.295", "Al 1.430 2.023 8.259", "Ni 2.860 6.069 10.275", "Al 1.430 4.045 10.300", "Ni 2.860 8.091 12.318", "Al 1.430 6.068 12.318", "Ni 2.854 10.108 14.355", "Al 1.429 8.091 14.346", "Ni 2.877 12.136 16.346", "Al 1.430 10.113 16.403", "Ni 2.913 14.225 18.303", "Al 1.475 12.136 18.448", "Ni 5.721 2.022 6.352", "Al 4.290 0.000 6.176", "Ni 5.721 4.045 8.295", "Al 4.290 2.023 8.258", "Ni 5.721 6.069 10.275", "Al 4.290 4.045 10.299", "Ni 5.721 8.091 12.318", "Al 4.290 6.068 12.318", "Ni 5.727 10.108 14.355", "Al 4.290 8.091 14.338", "Ni 5.704 12.136 16.346", "Al 4.290 10.115 16.354", "Ni 5.668 14.225 18.303", "Al 4.290 12.136 18.463", "Ni 8.580 2.023 6.352", "Al 7.151 0.000 6.175", "Ni 8.581 4.045 8.296", "Al 7.151 2.023 8.259", "Ni 8.581 6.068 10.275", "Al 7.151 4.045 10.300", "Ni 8.581 8.091 12.318", "Al 7.151 6.068 12.318", "Ni 8.575 10.118 14.355", "Al 7.152 8.091 14.346", "Ni 8.585 12.136 16.369", "Al 7.151 10.113 16.403", "Ni 8.634 14.093 18.303", "Al 7.106 12.136 18.448", "Si -1.430 12.136 18.345"]}}, "clean_slab_r2SCAN": {"work_function_eV": 4.87, "largest_move_from_the_crystal's_sites_ang": 0.11}, "rigid_opening_with_guests_r2SCAN": {"columns": ["opening_ang", "energy_J_per_m2", "traction_GPa"], "rows": ["0 | 0.0 | -0.04", "0.25 | 0.325 | 22.3", "0.45 | 0.832 | 27.4", "0.52 | 1.025 | 27.7", "0.65 | 1.383 | 27.0", "0.9 | 2.01 | 22.8", "1.4 | 2.892 | 12.8", "2.2 | 3.425 | 3.16", "apart | 3.66 | –"]}, "rigid_opening_clean_r2SCAN": {"columns": ["opening_ang", "energy_J_per_m2", "traction_GPa"], "rows": ["0 | 0.0 | 0.17", "0.25 | 0.322 | 21.9", "0.45 | 0.831 | 27.7", "0.52 | 1.025 | 28.0", "0.65 | 1.386 | 27.3", "0.9 | 2.027 | 23.4", "1.4 | 2.935 | 13.7", "2.2 | 3.5 | 3.41", "apart | 3.744 | –"]}, "run_times": ["r²SCAN relaxation of the crystal, in VASP (2 atoms): 230 s on 16 vCPUs (AMD EPYC).", "a search of cuts and their faces on the learned potential PET-MAD (14 atoms): 77 s on 16 vCPUs (AMD EPYC).", "r²SCAN relaxation of a slab, in VASP (14 atoms): 1,736 s on 16 vCPUs (AMD EPYC).", "r²SCAN trial of moments, in VASP (14 atoms): 523 s on 16 vCPUs (AMD EPYC).", "r²SCAN relaxation of a slab, from a shake, in VASP (14 atoms): 1,610 s on 16 vCPUs (AMD EPYC).", "a search of faces in a wider cell on the learned potential PET-MAD (56 atoms): 253 s on 16 vCPUs (Intel Xeon).", "r²SCAN relaxation of a slab, in VASP, 3 runs (56 atoms): 1,291 to 4,478 s each on 32 vCPUs (AMD EPYC).", "r²SCAN trial of moments, in VASP (56 atoms): 5,514 s on 32 vCPUs (Intel Xeon).", "r²SCAN relaxation of a slab, from a shake, in VASP (56 atoms): 6,139 s on 32 vCPUs (AMD EPYC).", "a search of a guest's sites on the learned potential PET-MAD (56 atoms): 73 s on 16 vCPUs (AMD EPYC).", "r²SCAN single point of the closed cell, in VASP, 3 runs (56 atoms): 1,421 to 3,356 s each on 32 vCPUs (AMD EPYC, Intel Xeon).", "r²SCAN single point of a slab, in VASP, 4 runs (56 atoms): 2,789 to 7,151 s each on 32 vCPUs (AMD EPYC).", "r²SCAN single point of a partly opened cut, in VASP, 14 runs (56 atoms): 1,747 to 10,158 s each on 32 vCPUs (AMD EPYC, Intel Xeon).", "PBEsol relaxation of the crystal, in VASP (2 atoms): 21 s on 16 vCPUs (AMD EPYC).", "PBEsol single point of the closed cell, in VASP, 2 runs (56 atoms): 2,061 to 3,093 s each on 32 vCPUs (Intel Xeon).", "PBEsol single point of a slab, in VASP, 4 runs (56 atoms): 1,531 to 2,549 s each on 32 vCPUs (AMD EPYC, Intel Xeon).", "PBEsol single point of a partly opened cut, in VASP, 2 runs (56 atoms): 1,914 to 3,870 s each on 32 vCPUs (AMD EPYC, Intel Xeon).", "RPBE relaxation of the crystal, in VASP (2 atoms): 35 s on 16 vCPUs (AMD EPYC).", "RPBE single point of the closed cell, in VASP, 2 runs (56 atoms): 1,835 to 2,589 s each on 32 vCPUs (AMD EPYC).", "RPBE single point of a slab, in VASP, 4 runs (56 atoms): 2,106 to 3,765 s each on 32 vCPUs (AMD EPYC, Intel Xeon).", "RPBE single point of a partly opened cut, in VASP, 2 runs (56 atoms): 2,249 to 2,308 s each on 32 vCPUs (AMD EPYC, Intel Xeon).", "r²SCAN+rVV10 single point of the closed cell, in VASP, 2 runs (56 atoms): 1,613 to 2,736 s each on 32 vCPUs (AMD EPYC).", "r²SCAN+rVV10 single point of a slab, in VASP, 4 runs (56 atoms): 2,456 to 4,161 s each on 32 vCPUs (AMD EPYC, Intel Xeon).", "r²SCAN+rVV10 single point of a partly opened cut, in VASP, 2 runs (56 atoms): 2,231 to 2,383 s each on 32 vCPUs (AMD EPYC).", "r²SCAN relaxation of the crystal with its guest, in VASP (56 atoms): 7,446 s on 32 vCPUs (Intel Xeon)."]}